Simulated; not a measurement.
{"formula": "Fr2Ni3Se4", "space_group": "Fmmm", "property": "orbital make-up of the electronic states", "method": {"name": "r²SCAN+rVV10, with Löwdin's projections of the states", "program": "our DFT code", "known_error": "In our tests on 61 crystals, our DFT code and VASP agreed within 0.05 eV on a centre and 1 point on a share nine times in ten, but another choice of orbitals often changes a share by 10 to 60% of itself, and typically moves a centre by 0.1 eV, or by 0.3 for an early metal's d and 0.7 for a metal's p."}, "notes": ["Our DFT code projects the states on free atoms' orbitals, made orthogonal by Löwdin's method, and our own script averages over energy, so counts and shares are approximate.", "A shell's centre is the mean energy of the middle 80% of its filled states, over all its element's atoms, and its marks are the means around their 10% and 90% points. Its count includes its share of the bonds, so a formally empty shell has one too.", "Energies are from the valence-band top, and states are counted down to −12 eV, or −17 for Se 4p. A shell may have gaps between its marks, so its centre is a mean and needn't be a level. Weight in a distant band can pull a mark far out, and the centre too.", "The shares of the highest filled and the lowest empty state are means over any states that are degenerate with them. Those within 0.3 eV can differ, since a flatter band nearby can outweigh that state.", "The rest of the states lies in shells that aren't named, such as most elements' outer s, or in no orbital, as between the atoms. Most metals' empty p shells aren't projected on, so their neighbours' counts and shares take in part of that weight.", "These states are calculated without spin–orbit coupling, which would split Se 4p.", "The remaining notes are on the crystal's structure and ground state.", "Nearly all the compounds of Fr from which the hull is built are copies of like elements' compounds, so a missing competing phase is likelier than usual."], "caution": "The crystal's structure or ground state is in some doubt; see the notes after the results.", "values": {"filled_shells": {"Ni 3d": {"electrons_per_atom": 8.8, "centre_eV": -1.39, "lower_mark_eV": -3.6, "upper_mark_eV": -0.3}, "Se 4p": {"electrons_per_atom": 4.7, "centre_eV": -3.41, "lower_mark_eV": -5.5, "upper_mark_eV": -1.0}}, "shares_within_0.3_eV_of_the_valence_band_top_percent": {"Ni 3d": 73, "Se 4p": 24, "the rest": 3}, "shares_within_0.3_eV_of_the_conduction_band_bottom_percent": {"Ni 3d": 46, "Se 4p": 41, "the rest": 13}, "shares_of_the_highest_filled_state_percent": {"Ni 3d": 51, "Se 4p": 48, "the rest": 1}, "shares_of_the_lowest_empty_state_percent": {"Ni 3d": 48, "Se 4p": 35, "the rest": 17}}, "structure": {"cell": {"a": 6.196, "b": 10.572, "c": 14.85}, "sites": [["Fr", "8i", 0, 0, 0.339], ["Ni", "4a", 0, 0, 0], ["Ni", "8e", 0.25, 0.25, 0], ["Se", "16m", 0, 0.1675, 0.1014]], "relaxed_in": "r²SCAN+rVV10", "starting_structure": "a guess, made by putting other elements into another crystal's structure, with its cell estimated from like compounds, by learned potentials and a fit to DFT's volumes"}, "ground_state": {"method": "r²SCAN+rVV10", "program": "our DFT code", "energy_above_hull_meV_per_atom": 0, "magnetic_order": "none"}, "notes_on_the_results": {"notes": ["The remaining notes are on the crystal's structure and ground state.", "At its size, the gap in r²SCAN+rVV10 is typically 20 to 40% too narrow, by our tests, and can be under half the real one."]}, "run_times": {"this_property": ["Our DFT code, r²SCAN+rVV10 single point with density of states (9 atoms, 6×6×6 k-mesh, 11×11×11 k-mesh for the density of states): 60 s on 16 vCPUs (Intel Xeon)."]}}